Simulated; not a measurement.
{"series": "Ordered monolayers: R–SH → RS* + ½ H₂; bare Ag(111); 4.63 molecules per nm²", "what_changes": "the tail", "about": "These values are gathered from the members' own records, and the series may have further members that aren't given here. A pair of members is compared in the methods that have both. The methods disagree on it if two put it in opposite orders, each by more than any stated margin, and it's otherwise too close to tell if one is within that margin. Signs are counted likewise. A percentage is null where the mean size is within the margin. Agreement between methods doesn't show that they're right.", "quantities": [{"quantity": "the energy of the equation, per molecule, in eV", "methods_and_checks": ["Plane-wave PAW DFT in VASP 6.6.1, at 0 K with no vibrations. rev-vdW-DF2 relaxed the structures, and r²SCAN+rVV10, optB88-vdW and BEEF-vdW are single points on those. These calculations missed our marks against measured monolayers, as their changes of work function are off by 69 to 87%, mostly too negative, and their energies are unchecked. A second, harder search of 55 random layers found a packing over 0.1 eV lower for 3 of them, by up to 0.3 eV (16%). It moved their changes of work function, which depend strongly on the packing, by about 0.14 eV (12%) on average, and by up to 1.6 eV."], "members": [{"member": "R = ethyl", "rev-vdW-DF2": -0.82, "r²SCAN+rVV10": -0.96, "optB88-vdW": -0.89, "BEEF-vdW": -0.44}, {"member": "R = butyl", "rev-vdW-DF2": -0.97, "r²SCAN+rVV10": -1.11, "optB88-vdW": -1.11, "BEEF-vdW": -0.5}, {"member": "R = phenyl", "rev-vdW-DF2": -0.99, "r²SCAN+rVV10": -1.18, "optB88-vdW": -1.13, "BEEF-vdW": -0.52}, {"member": "R = benzyl", "rev-vdW-DF2": -1.15, "r²SCAN+rVV10": -1.33, "optB88-vdW": -1.33, "BEEF-vdW": -0.69}, {"member": "R = octyl", "rev-vdW-DF2": -1.31, "r²SCAN+rVV10": -1.46, "optB88-vdW": -1.6, "BEEF-vdW": -0.84}, {"member": "R = 11-aminoundecyl", "rev-vdW-DF2": -1.67, "r²SCAN+rVV10": -1.84, "optB88-vdW": -2.09, "BEEF-vdW": -1.09}, {"member": "R = 11-hydroxyundecyl", "rev-vdW-DF2": -1.66, "r²SCAN+rVV10": -1.83, "optB88-vdW": -2.07, "BEEF-vdW": -1.05}, {"member": "R = undec-10-enyl", "rev-vdW-DF2": -1.53, "r²SCAN+rVV10": -1.7, "optB88-vdW": -1.91, "BEEF-vdW": -0.9}, {"member": "R = undecyl", "rev-vdW-DF2": -1.56, "r²SCAN+rVV10": -1.73, "optB88-vdW": -1.95, "BEEF-vdW": -0.98}, {"member": "R = 12,12,12-trifluorododecyl", "rev-vdW-DF2": -1.69, "r²SCAN+rVV10": -1.89, "optB88-vdW": -2.15, "BEEF-vdW": -1.09}, {"member": "R = biphenyl-4-yl", "rev-vdW-DF2": -1.33, "r²SCAN+rVV10": -1.56, "optB88-vdW": -1.61, "BEEF-vdW": -0.66}, {"member": "R = dodecyl", "rev-vdW-DF2": -1.64, "r²SCAN+rVV10": -1.8, "optB88-vdW": -2.07, "BEEF-vdW": -1.07}, {"member": "R = octadecyl", "rev-vdW-DF2": -2.16, "r²SCAN+rVV10": -2.33, "optB88-vdW": -2.8, "BEEF-vdW": -1.42}], "agreement": {"margin": 0.1, "all methods": {"on_each_member's_sign": {"agree": 13, "disagree": 0}, "on_each_pair's_order": {"agree": 62, "disagree": 0, "too_close_to_tell": 16}}, "r²SCAN+rVV10 against rev-vdW-DF2": {"on_each_member's_sign": {"agree": 13, "disagree": 0}, "on_each_pair's_order": {"agree": 66, "disagree": 0, "too_close_to_tell": 12}, "mean_difference": -0.172, "mean_absolute_difference_as_percent_of_the_mean_size": 12.1, "mean_absolute_difference_in_changes_between_members_as_percent_of_their_mean_size": 6.3}, "optB88-vdW against rev-vdW-DF2": {"on_each_member's_sign": {"agree": 13, "disagree": 0}, "on_each_pair's_order": {"agree": 67, "disagree": 0, "too_close_to_tell": 11}, "mean_difference": -0.325, "mean_absolute_difference_as_percent_of_the_mean_size": 22.9, "mean_absolute_difference_in_changes_between_members_as_percent_of_their_mean_size": 43.3}, "BEEF-vdW against rev-vdW-DF2": {"on_each_member's_sign": {"agree": 13, "disagree": 0}, "on_each_pair's_order": {"agree": 63, "disagree": 0, "too_close_to_tell": 15}, "mean_difference": 0.556, "mean_absolute_difference_as_percent_of_the_mean_size": 39.1, "mean_absolute_difference_in_changes_between_members_as_percent_of_their_mean_size": 27.1}}}, {"quantity": "the change of work function, in eV", "methods_and_checks": ["Plane-wave PAW DFT in VASP 6.6.1, at 0 K with no vibrations. rev-vdW-DF2 relaxed the structures, and r²SCAN+rVV10, optB88-vdW and BEEF-vdW are single points on those. These calculations missed our marks against measured monolayers, as their changes of work function are off by 69 to 87%, mostly too negative, and their energies are unchecked. A second, harder search of 55 random layers found a packing over 0.1 eV lower for 3 of them, by up to 0.3 eV (16%). It moved their changes of work function, which depend strongly on the packing, by about 0.14 eV (12%) on average, and by up to 1.6 eV."], "members": [{"member": "R = ethyl", "rev-vdW-DF2": -0.69, "r²SCAN+rVV10": -0.62, "optB88-vdW": -0.63, "BEEF-vdW": -0.46}, {"member": "R = butyl", "rev-vdW-DF2": -0.56, "r²SCAN+rVV10": -0.46, "optB88-vdW": -0.52, "BEEF-vdW": -0.32}, {"member": "R = phenyl", "rev-vdW-DF2": -0.83, "r²SCAN+rVV10": -0.75, "optB88-vdW": -0.76, "BEEF-vdW": -0.59}, {"member": "R = benzyl", "rev-vdW-DF2": -0.7, "r²SCAN+rVV10": -0.58, "optB88-vdW": -0.65, "BEEF-vdW": -0.48}, {"member": "R = octyl", "rev-vdW-DF2": -0.58, "r²SCAN+rVV10": -0.48, "optB88-vdW": -0.54, "BEEF-vdW": -0.35}, {"member": "R = 11-aminoundecyl", "rev-vdW-DF2": -1.07, "r²SCAN+rVV10": -0.98, "optB88-vdW": -1.06, "BEEF-vdW": -0.82}, {"member": "R = 11-hydroxyundecyl", "rev-vdW-DF2": -0.24, "r²SCAN+rVV10": -0.15, "optB88-vdW": -0.22, "BEEF-vdW": 0.01}, {"member": "R = undec-10-enyl", "rev-vdW-DF2": -0.22, "r²SCAN+rVV10": -0.12, "optB88-vdW": -0.23, "BEEF-vdW": 0.0}, {"member": "R = undecyl", "rev-vdW-DF2": -0.62, "r²SCAN+rVV10": -0.52, "optB88-vdW": -0.62, "BEEF-vdW": -0.4}, {"member": "R = 12,12,12-trifluorododecyl", "rev-vdW-DF2": 0.61, "r²SCAN+rVV10": 0.7, "optB88-vdW": 0.63, "BEEF-vdW": 0.86}, {"member": "R = biphenyl-4-yl", "rev-vdW-DF2": -0.71, "r²SCAN+rVV10": -0.61, "optB88-vdW": -0.66, "BEEF-vdW": -0.47}, {"member": "R = dodecyl", "rev-vdW-DF2": -0.58, "r²SCAN+rVV10": -0.47, "optB88-vdW": -0.57, "BEEF-vdW": -0.35}, {"member": "R = octadecyl", "rev-vdW-DF2": -0.58, "r²SCAN+rVV10": -0.47, "optB88-vdW": -0.54, "BEEF-vdW": -0.35}], "agreement": {"margin": 0.3, "all methods": {"on_each_member's_sign": {"agree": 11, "disagree": 0, "too_close_to_tell": 2}, "on_each_pair's_order": {"agree": 38, "disagree": 0, "too_close_to_tell": 40}}, "r²SCAN+rVV10 against rev-vdW-DF2": {"on_each_member's_sign": {"agree": 11, "disagree": 0, "too_close_to_tell": 2}, "on_each_pair's_order": {"agree": 40, "disagree": 0, "too_close_to_tell": 38}, "mean_difference": 0.0969, "mean_absolute_difference_as_percent_of_the_mean_size": 15.8, "mean_absolute_difference_in_changes_between_members_as_percent_of_their_mean_size": 3.7}, "optB88-vdW against rev-vdW-DF2": {"on_each_member's_sign": {"agree": 11, "disagree": 0, "too_close_to_tell": 2}, "on_each_pair's_order": {"agree": 38, "disagree": 0, "too_close_to_tell": 40}, "mean_difference": 0.0308, "mean_absolute_difference_as_percent_of_the_mean_size": 5.3, "mean_absolute_difference_in_changes_between_members_as_percent_of_their_mean_size": 7.1}, "BEEF-vdW against rev-vdW-DF2": {"on_each_member's_sign": {"agree": 11, "disagree": 0, "too_close_to_tell": 2}, "on_each_pair's_order": {"agree": 40, "disagree": 0, "too_close_to_tell": 38}, "mean_difference": 0.235, "mean_absolute_difference_as_percent_of_the_mean_size": 38.2, "mean_absolute_difference_in_changes_between_members_as_percent_of_their_mean_size": 3.3}}}]}